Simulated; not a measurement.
{"formula": "RaSr3I8", "space_group": "R-3m", "property": "orbital make-up of the electronic states", "method": {"name": "r²SCAN+rVV10, with Löwdin's projections of the states", "program": "our DFT code", "known_error": "In our tests on 61 crystals, our DFT code and VASP agreed within 0.05 eV on a centre and 1 point on a share nine times in ten, but another choice of orbitals often changes a share by 10 to 60% of itself, and typically moves a centre by 0.1 eV, or by 0.3 for an early metal's d and 0.7 for a metal's p."}, "notes": ["Our DFT code projects the states on free atoms' orbitals, made orthogonal by Löwdin's method, and our own script averages over energy, so counts and shares are approximate.", "A shell's centre is the mean energy of the middle 80% of its filled states, over all its element's atoms, and its marks are the means around their 10% and 90% points. Its count includes its share of the bonds, so a formally empty shell has one too.", "Energies are from the valence-band top, and states are counted down to −17 eV. A shell may have gaps between its marks, so its centre is a mean and needn't be a level. Weight in a distant band can pull a mark far out, and the centre too.", "The shares of the highest filled and the lowest empty state are means over any states that are degenerate with them. Those within 0.3 eV can differ, since a flatter band nearby can outweigh that state.", "The rest of the states lies in shells that aren't named, such as most elements' outer s, or in no orbital, as between the atoms. Most metals' empty p shells aren't projected on, so their neighbours' counts and shares take in part of that weight.", "The empty d shells of Ra and Sr are projected on for the shares, and not for the counts.", "The d shells of Ra and Sr are wide enough to take in part of the neighbours' states, so their weight in the filled states can be too high.", "These states are calculated without spin–orbit coupling, which would split I 5p.", "The remaining notes are on the crystal's structure and ground state.", "Nearly all the compounds of Ra from which the hull is built are copies of like elements' compounds, so a missing competing phase is likelier than usual.", "The gap of a halide in r²SCAN+rVV10 is typically 25 to 35% too narrow, by our tests.", "With spin–orbit coupling a gap in r²SCAN+rVV10 is usually too narrow, so it needn't be nearer the real one than the gap without."], "values": {"filled_shells": {"I 5p": {"electrons_per_atom": 5.7, "centre_eV": -1.16, "lower_mark_eV": -1.9, "upper_mark_eV": -0.5}}, "shares_within_0.3_eV_of_the_valence_band_top_percent": {"I 5p": 97, "Sr 4d": 1, "the rest": 1}, "shares_within_0.3_eV_of_the_conduction_band_bottom_percent": {"Sr 4d": 56, "Ra 6d": 25, "I 5p": 6, "the rest": 13}, "shares_of_the_highest_filled_state_percent": {"I 5p": 99, "the rest": 1}, "shares_of_the_lowest_empty_state_percent": {"Sr 4d": 60, "Ra 6d": 24, "I 5p": 5, "the rest": 11}}, "structure": {"cell": {"a": 9.855, "c": 20.386}, "sites": [["Ra", "3a", 0, 0, 0], ["Sr", "9e", 0.5, 0, 0], ["I", "6c", 0, 0, 0.247], ["I", "18h", 0.1565, 0.8435, 0.5798]], "relaxed_in": "r²SCAN+rVV10", "starting_structure": "a guess, made by putting other elements into another crystal's structure, with its cell estimated from like compounds, by learned potentials and a fit to DFT's volumes"}, "ground_state": {"method": "r²SCAN+rVV10", "program": "our DFT code", "energy_above_hull_meV_per_atom": 52, "magnetic_order": "none"}, "run_times": {"this_property": ["Our DFT code, r²SCAN+rVV10 single point with density of states, 2 runs (12 atoms, 4×4×4 k-mesh, 7×7×7 k-mesh for the density of states): 47 to 64 s each on 16 vCPUs (Intel Xeon).", "Of these, the runs added for the analysis of the shells (methods run: r²SCAN+rVV10) used 17 vCPU-minutes.", "Of these, the runs added for the analysis of the band edges (methods run: r²SCAN+rVV10) used 13 vCPU-minutes.", "A calculation may also rest on runs that weren't added for it."]}}